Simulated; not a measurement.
{"formula": "Ga4GeS7", "space_group": "Pc", "property": "surface energy and band edges", "of": {"face": "(1 1 -2)", "terminations": ["S (out of GeS2), with Ga at 0.10 Å and Ga at 0.72 Å beneath it as cut", "GeS (out of GeS2), with Ga at 0.12 Å and S at 0.21 Å beneath it as cut"]}, "method": {"name": "r²SCAN on a slab", "program": "dft"}, "notes": ["The cut shares one plane's atoms unevenly between the two sides, and a face that ends in a whole plane can have very different values.", "The cut breaks 5.9 Ga–S (2.29 to 2.34 Å) and 0.7 Ge–S (2.53 Å) bonds per nm², for the two new faces together.", "The slab's two sides differ, so its energy and stress are their means, and any pair of numbers is in the order of the terminations.", "The slab is bare and stoichiometric. A learned potential (PET-OMat) chose its cut.", "The remaining notes are on the crystal's structure and ground state.", "The gap in r²SCAN is typically 20 to 30% too narrow, by our tests."], "caution": "Some of these results are doubtful; see the notes after them.", "values": {"mean_surface_energy_J_per_m2": null, "ionisation_energy_eV": null, "electron_affinity_eV": null}, "structure": {"cell": {"a": 7.221, "b": 6.451, "c": 12.467, "beta": 107.14}, "sites": [["Ga", "2a", 0, 0.0748, 0], ["Ga", "2a", 0.2566, 0.4228, 0.5094], ["Ga", "2a", 0.3794, 0.2497, 0.2459], ["Ga", "2a", 0.5153, 0.0823, 0.0035], ["Ge", "2a", 0.8726, 0.3213, 0.223], ["S", "2a", 0.0976, 0.0572, 0.1937], ["S", "2a", 0.2206, 0.2492, 0.9305], ["S", "2a", 0.3569, 0.4192, 0.6951], ["S", "2a", 0.4866, 0.2566, 0.4415], ["S", "2a", 0.6151, 0.0608, 0.1971], ["S", "2a", 0.7324, 0.2665, 0.95], ["S", "2a", 0.9668, 0.2579, 0.4321]], "relaxed_in": "r²SCAN", "starting_structure": "a guess, made by putting other elements into another crystal's structure, and relaxing or resizing it with learned potentials", "slab": {"atoms": 120, "thickness_A": 20.6, "surface_cell": {"a": 9.68, "b": 14.0, "gamma": 96.8}}}, "ground_state": {"method": "r²SCAN", "program": "dft", "energy_above_hull_meV_per_atom": 7, "magnetic_order": "none"}, "notes_on_the_results": {"notes": ["As cut, the slab has an electric field inside, from a polar cut or from charge that passes between its sides, and it wasn't relaxed. Another termination of this face needn't have one. Such a field tilts a slab's levels, and makes its energy depend on its thickness. So its figures are unreliable, and none is given as a value."], "on_the_method": {"known_error": "None applies, since it gives no value."}}, "run_times": {"this_property": ["The learned potential PET-OMat, first guess at the structure, which DFT may not use (24 atoms): 12 s on 4 vCPUs (AMD EPYC).", "The learned potential PET-OMat, screening and relaxations of candidate slabs, 5 runs: from 71 s (at most 128 atoms, 1 face) to 5.3 min (at most 128 atoms, 15 faces) on 16 vCPUs (AMD EPYC), summing to 14 min.", "r²SCAN relaxation in a fixed cell, 2 runs (6 k-points, cell with vacuum): 53 s (48 atoms, 5 steps) and 92 s (72 atoms, 6 steps) on 16 vCPUs (Intel Xeon).", "r²SCAN single point, 17 runs: from 39 s (48 atoms, 6 k-points, cell with vacuum) to 21 min (120 atoms, 24 k-points, cell with vacuum) on 16 vCPUs (Intel Xeon), summing to 89 min.", "r²SCAN single point, 5 runs: from 47 s (24 atoms, 24 k-points) to 62 s (24 atoms, 32 k-points) on 4 vCPUs (Intel Xeon), summing to 4.7 min.", "r²SCAN single point with band energies (72 atoms, 6 k-points, bands at 17 k-points, cell with vacuum): 2.2 min on 16 vCPUs (Intel Xeon).", "r²SCAN single point with band energies, 2 runs (24 atoms, bands at 1 k-point): 25 s (24 k-points) and 26 s (12 k-points) on 4 vCPUs (Intel Xeon).", "HSE06 single point with band energies (24 atoms, 24 k-points, bands at 2 k-points): 45 s on 32 vCPUs (Intel Xeon).", "HSE06 single point (48 atoms, 2 k-points, cell with vacuum): 66 s on 16 vCPUs (Intel Xeon).", "Together these used 30 vCPU-hours.", "These runs were for 7 cuts of its faces together."]}}